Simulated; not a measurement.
{"series": "Thermal ALD from Ti(CH3CH(CH3)O)4 and SiH2Cl2", "what_changes": "the film or its face", "about": "These values are gathered from the members' own records, and the series may have further members that aren't given here. A pair of members is compared in the methods that have both. The methods disagree on it if two put it in opposite orders, each by more than any stated margin, and it's otherwise too close to tell if one is within that margin. Signs are counted likewise. A percentage is null where the mean size is within the margin. Agreement between methods doesn't show that they're right.", "quantities": [{"quantity": "the lowest temperature at which the precursor by itself goes on depositing its metal, or a carbide, nitride, oxide or phosphide of it, in K", "methods_and_checks": ["Our own mean-field simulations of thermal ALD on one face of the film, every 25 °C from 50 to 650 °C, with rate constants from plane-wave DFT: rev-vdW-DF2's structures and vibrations, and each functional's single points. Doses are 10 Pa of the precursor for 2 s and 100 Pa of each co-reactant for 10 s. optB88-vdW is close kin to rev-vdW-DF2, and RPBE has no dispersion, which can give a molecule a false barrier to landing. The model has only the film's own surface and buries free carbon only where a quantity says so, so it can miss the decomposition that ends a real window. It assumes that by-products never return, so that an uphill cycle can run, that a dose of Si or B limits itself, and that just one layer of a compound film can react in a cycle, and mixes freely. It also assumes that H and a co-reactant's own species don't crowd the precursor's, though in DFT's layers they do. Many windows rest on that, so a note gives rev-vdW-DF2's value with shared crowding where it differs. Each cycle has its own list of steps, whose choice can change a carbon-bearing precursor's growth hundreds of times, and decide whether there is any. A full layer can jam, since a step's products need their whole size in it, which can give a false lack of growth. Growth can be very sensitive to those sizes: making one residue 7% smaller cut one cycle's a hundredfold, and giving fragments that differ only in H their own sizes, in place of one, moved some onsets by over 200 K, in several functionals alike. Growth counts as the film's where it's near its composition, the precursor doesn't go on depositing with its residues, and no one foreign solid stays favoured, with over one atom a nm² of its foreign elements on the face, through all the doses (in unlimited growth, the precursor's) of the last cycle, or of most of the last ones where they swing. One usually is after some dose, so a real film may be impure. Growth doesn't count as self-limited where a longer dose of the precursor, or of a co-reactant with Al or Zn, was found to raise the deposit steeply, to several layers. All four functionals put every checked deposition from a halide, a carbonyl or RuO4 too far uphill, by about half of its enthalpy's mean size, so a lack of growth, or etching, may be false even where they agree. This model missed our pass mark against published processes (70% of each outcome right, and temperatures within 50 K, better than guessing their median and 75% in order). So did an earlier version, whose cases guided its changes. It ran at its own doses, on flat faces, and is fitted to no case, but wasn't built blind to any. Growth counted, self-limited or not, at any temperature that the paper tried, unless one foreign solid stayed favoured. The figures are rev-vdW-DF2's. Its new cases are too few for a pass. Of 6 processes that grew the metal, it grew it in 3, but all of those are just old cases with one more dose. In 6 that grew an oxide or a nitride, it grew no metal, but nothing else either. For 7 precursors, its temperatures of decomposition were a mean 219 K from the published ones (42% of the absolute temperature; +162 K with its sign), or 120 K (23%; +40 K) if their carbon can become graphite, against 85 K for guessing their median. Many of the published ones are only upper bounds, and one is disputed. On the old cases, which are no test of the changes, it grew the metal in 19 of the 24 that did (RPBE in 4, and rev-vdW-DF2 in 2 if every adsorbate crowds every other), and wrongly in 3 of the 11 that didn't. It was off by 78 K (16%; +58 K) in 18 lowest reported temperatures of growth, against 47 K for guessing, and by 267 K (50%; +255 K) in 8 of decomposition, or 126 K (24%; +37 K) with graphite, against 86 K. Temperatures outside 50 to 650 °C count as those ends, and without graphite 9 of the 15 precursors didn't decompose below 650 °C. Most of the processes that grew the metal burn the ligands of Ru, Rh or Ir, and none confirms the model's growth from a chloride, or of a silicide or an aluminide. The model also missed our pass mark on published processes for Co, Cu, Ni, Pt, W and four nitrides, with no silicide or aluminide among them. They were listed beforehand, but the model was then changed after runs on closely related cycles, and a few weren't calculated. In rev-vdW-DF2 it grew the metal in 13 of 15 that did (7 if every adsorbate crowds every other, and 4 in RPBE), though two of those were only a Cu precursor's own decomposition. The count stayed at 13 until more of nitrogen's steps were added, which made it 14, but that came after these results had been seen, so the gain is no test. It grew the metal in just 2 of 12 more that had been set aside as poorer tests. It grew a conducting nitride in 2 of 10 that did, and only from 450 °C. Of 28 that gave an oxide, another nitride or nothing, it wrongly grew the conductor in 11 (4 with that crowding), and nothing in 14. With O₂ or O₃ as the only co-reactant, all 12 processes of Co, Cu, Ni and W really gave oxides, but it gave the metal in 7. It was off by a mean 122 K (23% of the absolute temperature; +89 K with its sign) in 11 lowest reported temperatures of growth, most of all on the nitrides, against 79 K for guessing their median. In 11 temperatures of decomposition, many only bounds and none on Cu or Ni, it was off by 264 K (51%; +264 K), or 135 K (26%; +84 K) with graphite, against 66 K. Those figures count as 650 °C the 2 that didn't grow below that, and the 7 that didn't decompose (1 with graphite)."], "members": [{"member": "C49-TiSi₂(021)", "note": "No temperature can be given in RPBE. With shared crowding, 648 K. Any metal from the precursor by itself grows at this compound face's rates, though it would soon cover the face, so such growth may be false. The precursor's carbon has no sink in the model's main runs, so any that stays shuts the face, and limits the growth by assumption. A lack of deposition by the precursor alone, or a window's upper end, is therefore no sign that it's stable. In the other limit, if its carbon can also become graphite with no barrier, which may be too easy, the precursor alone first goes on depositing at 200 °C in rev-vdW-DF2. Only bare C atoms and chains become graphite, so any other fragments can jam the face, and delay that by over 100 K.", "rev-vdW-DF2": 598.0, "r²SCAN+rVV10": 648.0, "optB88-vdW": 698.0}, {"member": "C54-TiSi₂(111)", "note": "No temperature can be given in rev-vdW-DF2, r²SCAN+rVV10, optB88-vdW and RPBE. The precursor's carbon has no sink in the model's main runs, so any that stays shuts the face, and limits the growth by assumption. A lack of deposition by the precursor alone, or a window's upper end, is therefore no sign that it's stable. In the other limit, if its carbon can also become graphite with no barrier, which may be too easy, the precursor alone first goes on depositing at 650 °C in rev-vdW-DF2. Only bare C atoms and chains become graphite, so any other fragments can jam the face, and delay that by over 100 K. Near or below the simulated amounts of O*, DFT's layers rebuild the face or react, so their saturation is unsure, and a real face may go on reacting."}, {"member": "C54-TiSi₂(131)", "note": "No temperature can be given in rev-vdW-DF2 and r²SCAN+rVV10. With shared crowding, 823 K. Any metal from the precursor by itself grows at this compound face's rates, though it would soon cover the face, so such growth may be false. The precursor's carbon has no sink in the model's main runs, so any that stays shuts the face, and limits the growth by assumption. A lack of deposition by the precursor alone, or a window's upper end, is therefore no sign that it's stable. In the other limit, if its carbon can also become graphite with no barrier, which may be too easy, the precursor alone first goes on depositing at 300 °C in rev-vdW-DF2. Only bare C atoms and chains become graphite, so any other fragments can jam the face, and delay that by over 100 K.", "optB88-vdW": 898.0, "RPBE": 573.0}, {"member": "Ti₅Si₃(0001)", "note": "No temperature can be given in rev-vdW-DF2, r²SCAN+rVV10, optB88-vdW and RPBE. The precursor's carbon has no sink in the model's main runs, so any that stays shuts the face, and limits the growth by assumption. A lack of deposition by the precursor alone, or a window's upper end, is therefore no sign that it's stable. In the other limit, if its carbon can also become graphite with no barrier, which may be too easy, the precursor alone still stops up to 650 °C in rev-vdW-DF2. Other residues, or fragments that don't reach bare C, can still shut the face, so that is no sign of stability either."}]}, {"quantity": "the lowest temperature at which one dose of the precursor by itself leaves a C atom a nm² in broken ligands, in K", "methods_and_checks": ["Our own mean-field simulations of thermal ALD on one face of the film, every 25 °C from 50 to 650 °C, with rate constants from plane-wave DFT: rev-vdW-DF2's structures and vibrations, and each functional's single points. Doses are 10 Pa of the precursor for 2 s and 100 Pa of each co-reactant for 10 s. optB88-vdW is close kin to rev-vdW-DF2, and RPBE has no dispersion, which can give a molecule a false barrier to landing. The model has only the film's own surface and buries free carbon only where a quantity says so, so it can miss the decomposition that ends a real window. It assumes that by-products never return, so that an uphill cycle can run, that a dose of Si or B limits itself, and that just one layer of a compound film can react in a cycle, and mixes freely. It also assumes that H and a co-reactant's own species don't crowd the precursor's, though in DFT's layers they do. Many windows rest on that, so a note gives rev-vdW-DF2's value with shared crowding where it differs. Each cycle has its own list of steps, whose choice can change a carbon-bearing precursor's growth hundreds of times, and decide whether there is any. A full layer can jam, since a step's products need their whole size in it, which can give a false lack of growth. Growth can be very sensitive to those sizes: making one residue 7% smaller cut one cycle's a hundredfold, and giving fragments that differ only in H their own sizes, in place of one, moved some onsets by over 200 K, in several functionals alike. Growth counts as the film's where it's near its composition, the precursor doesn't go on depositing with its residues, and no one foreign solid stays favoured, with over one atom a nm² of its foreign elements on the face, through all the doses (in unlimited growth, the precursor's) of the last cycle, or of most of the last ones where they swing. One usually is after some dose, so a real film may be impure. Growth doesn't count as self-limited where a longer dose of the precursor, or of a co-reactant with Al or Zn, was found to raise the deposit steeply, to several layers. All four functionals put every checked deposition from a halide, a carbonyl or RuO4 too far uphill, by about half of its enthalpy's mean size, so a lack of growth, or etching, may be false even where they agree. This model missed our pass mark against published processes (70% of each outcome right, and temperatures within 50 K, better than guessing their median and 75% in order). So did an earlier version, whose cases guided its changes. It ran at its own doses, on flat faces, and is fitted to no case, but wasn't built blind to any. Growth counted, self-limited or not, at any temperature that the paper tried, unless one foreign solid stayed favoured. The figures are rev-vdW-DF2's. Its new cases are too few for a pass. Of 6 processes that grew the metal, it grew it in 3, but all of those are just old cases with one more dose. In 6 that grew an oxide or a nitride, it grew no metal, but nothing else either. For 7 precursors, its temperatures of decomposition were a mean 219 K from the published ones (42% of the absolute temperature; +162 K with its sign), or 120 K (23%; +40 K) if their carbon can become graphite, against 85 K for guessing their median. Many of the published ones are only upper bounds, and one is disputed. On the old cases, which are no test of the changes, it grew the metal in 19 of the 24 that did (RPBE in 4, and rev-vdW-DF2 in 2 if every adsorbate crowds every other), and wrongly in 3 of the 11 that didn't. It was off by 78 K (16%; +58 K) in 18 lowest reported temperatures of growth, against 47 K for guessing, and by 267 K (50%; +255 K) in 8 of decomposition, or 126 K (24%; +37 K) with graphite, against 86 K. Temperatures outside 50 to 650 °C count as those ends, and without graphite 9 of the 15 precursors didn't decompose below 650 °C. Most of the processes that grew the metal burn the ligands of Ru, Rh or Ir, and none confirms the model's growth from a chloride, or of a silicide or an aluminide. The model also missed our pass mark on published processes for Co, Cu, Ni, Pt, W and four nitrides, with no silicide or aluminide among them. They were listed beforehand, but the model was then changed after runs on closely related cycles, and a few weren't calculated. In rev-vdW-DF2 it grew the metal in 13 of 15 that did (7 if every adsorbate crowds every other, and 4 in RPBE), though two of those were only a Cu precursor's own decomposition. The count stayed at 13 until more of nitrogen's steps were added, which made it 14, but that came after these results had been seen, so the gain is no test. It grew the metal in just 2 of 12 more that had been set aside as poorer tests. It grew a conducting nitride in 2 of 10 that did, and only from 450 °C. Of 28 that gave an oxide, another nitride or nothing, it wrongly grew the conductor in 11 (4 with that crowding), and nothing in 14. With O₂ or O₃ as the only co-reactant, all 12 processes of Co, Cu, Ni and W really gave oxides, but it gave the metal in 7. It was off by a mean 122 K (23% of the absolute temperature; +89 K with its sign) in 11 lowest reported temperatures of growth, most of all on the nitrides, against 79 K for guessing their median. In 11 temperatures of decomposition, many only bounds and none on Cu or Ni, it was off by 264 K (51%; +264 K), or 135 K (26%; +84 K) with graphite, against 66 K. Those figures count as 650 °C the 2 that didn't grow below that, and the 7 that didn't decompose (1 with graphite)."], "members": [{"member": "C49-TiSi₂(021)", "note": "None up to 923 K in RPBE. Any metal from the precursor by itself grows at this compound face's rates, though it would soon cover the face, so such growth may be false. The precursor's carbon has no sink in the model's main runs, so any that stays shuts the face, and limits the growth by assumption. A lack of deposition by the precursor alone, or a window's upper end, is therefore no sign that it's stable. In the other limit, if its carbon can also become graphite with no barrier, which may be too easy, the precursor alone first goes on depositing at 200 °C in rev-vdW-DF2. Only bare C atoms and chains become graphite, so any other fragments can jam the face, and delay that by over 100 K.", "rev-vdW-DF2": 398.0, "r²SCAN+rVV10": 448.0, "optB88-vdW": 448.0}, {"member": "C54-TiSi₂(111)", "note": "None up to 923 K in RPBE. With shared crowding, 398 K. The precursor's carbon has no sink in the model's main runs, so any that stays shuts the face, and limits the growth by assumption. A lack of deposition by the precursor alone, or a window's upper end, is therefore no sign that it's stable. In the other limit, if its carbon can also become graphite with no barrier, which may be too easy, the precursor alone first goes on depositing at 650 °C in rev-vdW-DF2. Only bare C atoms and chains become graphite, so any other fragments can jam the face, and delay that by over 100 K. Near or below the simulated amounts of O*, DFT's layers rebuild the face or react, so their saturation is unsure, and a real face may go on reacting.", "rev-vdW-DF2": 373.0, "r²SCAN+rVV10": 398.0, "optB88-vdW": 398.0}, {"member": "C54-TiSi₂(131)", "note": "Perhaps lower in rev-vdW-DF2, r²SCAN+rVV10 and optB88-vdW. With shared crowding, 498 K. Any metal from the precursor by itself grows at this compound face's rates, though it would soon cover the face, so such growth may be false. The precursor's carbon has no sink in the model's main runs, so any that stays shuts the face, and limits the growth by assumption. A lack of deposition by the precursor alone, or a window's upper end, is therefore no sign that it's stable. In the other limit, if its carbon can also become graphite with no barrier, which may be too easy, the precursor alone first goes on depositing at 300 °C in rev-vdW-DF2. Only bare C atoms and chains become graphite, so any other fragments can jam the face, and delay that by over 100 K.", "rev-vdW-DF2": 323.0, "r²SCAN+rVV10": 323.0, "optB88-vdW": 323.0, "RPBE": 648.0}, {"member": "Ti₅Si₃(0001)", "note": "None up to 923 K in RPBE. Perhaps lower in rev-vdW-DF2, r²SCAN+rVV10 and optB88-vdW. The precursor's carbon has no sink in the model's main runs, so any that stays shuts the face, and limits the growth by assumption. A lack of deposition by the precursor alone, or a window's upper end, is therefore no sign that it's stable. In the other limit, if its carbon can also become graphite with no barrier, which may be too easy, the precursor alone still stops up to 650 °C in rev-vdW-DF2. Other residues, or fragments that don't reach bare C, can still shut the face, so that is no sign of stability either.", "rev-vdW-DF2": 323.0, "r²SCAN+rVV10": 323.0, "optB88-vdW": 323.0}], "agreement": {"margin": 25.0, "all methods but RPBE": {"on_each_member's_sign": {"agree": 4, "disagree": 0}, "on_each_pair's_order": {"agree": 4, "disagree": 0, "too_close_to_tell": 2}}, "all methods": {"on_each_member's_sign": {"agree": 4, "disagree": 0}, "on_each_pair's_order": {"agree": 4, "disagree": 0, "too_close_to_tell": 2}}, "r²SCAN+rVV10 against rev-vdW-DF2": {"on_each_member's_sign": {"agree": 4, "disagree": 0}, "on_each_pair's_order": {"agree": 4, "disagree": 0, "too_close_to_tell": 2}, "mean_difference": 18.8, "mean_absolute_difference_as_percent_of_the_mean_size": 5.3, "mean_absolute_difference_in_changes_between_members_as_percent_of_their_mean_size": 63.6}, "optB88-vdW against rev-vdW-DF2": {"on_each_member's_sign": {"agree": 4, "disagree": 0}, "on_each_pair's_order": {"agree": 4, "disagree": 0, "too_close_to_tell": 2}, "mean_difference": 18.8, "mean_absolute_difference_as_percent_of_the_mean_size": 5.3, "mean_absolute_difference_in_changes_between_members_as_percent_of_their_mean_size": 63.6}}}, {"quantity": "the lowest temperature at which the precursor by itself goes on depositing if its carbon can also become graphite with no barrier, in K", "methods_and_checks": ["Our own mean-field simulations of thermal ALD on one face of the film, every 25 °C from 50 to 650 °C, with rate constants from plane-wave DFT: rev-vdW-DF2's structures and vibrations, and each functional's single points. Doses are 10 Pa of the precursor for 2 s and 100 Pa of each co-reactant for 10 s. optB88-vdW is close kin to rev-vdW-DF2, and RPBE has no dispersion, which can give a molecule a false barrier to landing. The model has only the film's own surface and buries free carbon only where a quantity says so, so it can miss the decomposition that ends a real window. It assumes that by-products never return, so that an uphill cycle can run, that a dose of Si or B limits itself, and that just one layer of a compound film can react in a cycle, and mixes freely. It also assumes that H and a co-reactant's own species don't crowd the precursor's, though in DFT's layers they do. Many windows rest on that, so a note gives rev-vdW-DF2's value with shared crowding where it differs. Each cycle has its own list of steps, whose choice can change a carbon-bearing precursor's growth hundreds of times, and decide whether there is any. A full layer can jam, since a step's products need their whole size in it, which can give a false lack of growth. Growth can be very sensitive to those sizes: making one residue 7% smaller cut one cycle's a hundredfold, and giving fragments that differ only in H their own sizes, in place of one, moved some onsets by over 200 K, in several functionals alike. Growth counts as the film's where it's near its composition, the precursor doesn't go on depositing with its residues, and no one foreign solid stays favoured, with over one atom a nm² of its foreign elements on the face, through all the doses (in unlimited growth, the precursor's) of the last cycle, or of most of the last ones where they swing. One usually is after some dose, so a real film may be impure. Growth doesn't count as self-limited where a longer dose of the precursor, or of a co-reactant with Al or Zn, was found to raise the deposit steeply, to several layers. All four functionals put every checked deposition from a halide, a carbonyl or RuO4 too far uphill, by about half of its enthalpy's mean size, so a lack of growth, or etching, may be false even where they agree. This model missed our pass mark against published processes (70% of each outcome right, and temperatures within 50 K, better than guessing their median and 75% in order). So did an earlier version, whose cases guided its changes. It ran at its own doses, on flat faces, and is fitted to no case, but wasn't built blind to any. Growth counted, self-limited or not, at any temperature that the paper tried, unless one foreign solid stayed favoured. The figures are rev-vdW-DF2's. Its new cases are too few for a pass. Of 6 processes that grew the metal, it grew it in 3, but all of those are just old cases with one more dose. In 6 that grew an oxide or a nitride, it grew no metal, but nothing else either. For 7 precursors, its temperatures of decomposition were a mean 219 K from the published ones (42% of the absolute temperature; +162 K with its sign), or 120 K (23%; +40 K) if their carbon can become graphite, against 85 K for guessing their median. Many of the published ones are only upper bounds, and one is disputed. On the old cases, which are no test of the changes, it grew the metal in 19 of the 24 that did (RPBE in 4, and rev-vdW-DF2 in 2 if every adsorbate crowds every other), and wrongly in 3 of the 11 that didn't. It was off by 78 K (16%; +58 K) in 18 lowest reported temperatures of growth, against 47 K for guessing, and by 267 K (50%; +255 K) in 8 of decomposition, or 126 K (24%; +37 K) with graphite, against 86 K. Temperatures outside 50 to 650 °C count as those ends, and without graphite 9 of the 15 precursors didn't decompose below 650 °C. Most of the processes that grew the metal burn the ligands of Ru, Rh or Ir, and none confirms the model's growth from a chloride, or of a silicide or an aluminide. The model also missed our pass mark on published processes for Co, Cu, Ni, Pt, W and four nitrides, with no silicide or aluminide among them. They were listed beforehand, but the model was then changed after runs on closely related cycles, and a few weren't calculated. In rev-vdW-DF2 it grew the metal in 13 of 15 that did (7 if every adsorbate crowds every other, and 4 in RPBE), though two of those were only a Cu precursor's own decomposition. The count stayed at 13 until more of nitrogen's steps were added, which made it 14, but that came after these results had been seen, so the gain is no test. It grew the metal in just 2 of 12 more that had been set aside as poorer tests. It grew a conducting nitride in 2 of 10 that did, and only from 450 °C. Of 28 that gave an oxide, another nitride or nothing, it wrongly grew the conductor in 11 (4 with that crowding), and nothing in 14. With O₂ or O₃ as the only co-reactant, all 12 processes of Co, Cu, Ni and W really gave oxides, but it gave the metal in 7. It was off by a mean 122 K (23% of the absolute temperature; +89 K with its sign) in 11 lowest reported temperatures of growth, most of all on the nitrides, against 79 K for guessing their median. In 11 temperatures of decomposition, many only bounds and none on Cu or Ni, it was off by 264 K (51%; +264 K), or 135 K (26%; +84 K) with graphite, against 66 K. Those figures count as 650 °C the 2 that didn't grow below that, and the 7 that didn't decompose (1 with graphite)."], "members": [{"member": "C49-TiSi₂(021)", "note": "No temperature can be given in RPBE. With shared crowding, 498 K. Any metal from the precursor by itself grows at this compound face's rates, though it would soon cover the face, so such growth may be false. The precursor's carbon has no sink in the model's main runs, so any that stays shuts the face, and limits the growth by assumption. A lack of deposition by the precursor alone, or a window's upper end, is therefore no sign that it's stable. In the other limit, if its carbon can also become graphite with no barrier, which may be too easy, the precursor alone first goes on depositing at 200 °C in rev-vdW-DF2. Only bare C atoms and chains become graphite, so any other fragments can jam the face, and delay that by over 100 K.", "rev-vdW-DF2": 473.0, "r²SCAN+rVV10": 523.0, "optB88-vdW": 498.0}, {"member": "C54-TiSi₂(111)", "note": "No temperature can be given in r²SCAN+rVV10, optB88-vdW and RPBE. With shared crowding, none. The precursor's carbon has no sink in the model's main runs, so any that stays shuts the face, and limits the growth by assumption. A lack of deposition by the precursor alone, or a window's upper end, is therefore no sign that it's stable. In the other limit, if its carbon can also become graphite with no barrier, which may be too easy, the precursor alone first goes on depositing at 650 °C in rev-vdW-DF2. Only bare C atoms and chains become graphite, so any other fragments can jam the face, and delay that by over 100 K. Near or below the simulated amounts of O*, DFT's layers rebuild the face or react, so their saturation is unsure, and a real face may go on reacting.", "rev-vdW-DF2": 923.0}, {"member": "C54-TiSi₂(131)", "note": "Any metal from the precursor by itself grows at this compound face's rates, though it would soon cover the face, so such growth may be false. The precursor's carbon has no sink in the model's main runs, so any that stays shuts the face, and limits the growth by assumption. A lack of deposition by the precursor alone, or a window's upper end, is therefore no sign that it's stable. In the other limit, if its carbon can also become graphite with no barrier, which may be too easy, the precursor alone first goes on depositing at 300 °C in rev-vdW-DF2. Only bare C atoms and chains become graphite, so any other fragments can jam the face, and delay that by over 100 K.", "rev-vdW-DF2": 573.0, "r²SCAN+rVV10": 723.0, "optB88-vdW": 548.0, "RPBE": 523.0}, {"member": "Ti₅Si₃(0001)", "note": "No temperature can be given in rev-vdW-DF2, r²SCAN+rVV10, optB88-vdW and RPBE. The precursor's carbon has no sink in the model's main runs, so any that stays shuts the face, and limits the growth by assumption. A lack of deposition by the precursor alone, or a window's upper end, is therefore no sign that it's stable. In the other limit, if its carbon can also become graphite with no barrier, which may be too easy, the precursor alone still stops up to 650 °C in rev-vdW-DF2. Other residues, or fragments that don't reach bare C, can still shut the face, so that is no sign of stability either."}], "agreement": {"margin": 25.0, "all methods but RPBE": {"on_each_member's_sign": {"agree": 2, "disagree": 0}, "on_each_pair's_order": {"agree": 1, "disagree": 0}}, "all methods": {"on_each_member's_sign": {"agree": 2, "disagree": 0}, "on_each_pair's_order": {"agree": 1, "disagree": 0}}, "r²SCAN+rVV10 against rev-vdW-DF2": {"on_each_member's_sign": {"agree": 2, "disagree": 0}, "on_each_pair's_order": {"agree": 1, "disagree": 0}, "mean_difference": 100.0, "mean_absolute_difference_as_percent_of_the_mean_size": 19.1, "mean_absolute_difference_in_changes_between_members_as_percent_of_their_mean_size": 100.0}, "optB88-vdW against rev-vdW-DF2": {"on_each_member's_sign": {"agree": 2, "disagree": 0}, "on_each_pair's_order": {"agree": 1, "disagree": 0}, "mean_difference": 0.0, "mean_absolute_difference_as_percent_of_the_mean_size": 4.8, "mean_absolute_difference_in_changes_between_members_as_percent_of_their_mean_size": 50.0}}}, {"quantity": "the width of the film's window of self-limited growth up to 400 °C, in K (25 for each temperature in it)", "methods_and_checks": ["Our own mean-field simulations of thermal ALD on one face of the film, every 25 °C from 50 to 650 °C, with rate constants from plane-wave DFT: rev-vdW-DF2's structures and vibrations, and each functional's single points. Doses are 10 Pa of the precursor for 2 s and 100 Pa of each co-reactant for 10 s. optB88-vdW is close kin to rev-vdW-DF2, and RPBE has no dispersion, which can give a molecule a false barrier to landing. The model has only the film's own surface and buries free carbon only where a quantity says so, so it can miss the decomposition that ends a real window. It assumes that by-products never return, so that an uphill cycle can run, that a dose of Si or B limits itself, and that just one layer of a compound film can react in a cycle, and mixes freely. It also assumes that H and a co-reactant's own species don't crowd the precursor's, though in DFT's layers they do. Many windows rest on that, so a note gives rev-vdW-DF2's value with shared crowding where it differs. Each cycle has its own list of steps, whose choice can change a carbon-bearing precursor's growth hundreds of times, and decide whether there is any. A full layer can jam, since a step's products need their whole size in it, which can give a false lack of growth. Growth can be very sensitive to those sizes: making one residue 7% smaller cut one cycle's a hundredfold, and giving fragments that differ only in H their own sizes, in place of one, moved some onsets by over 200 K, in several functionals alike. Growth counts as the film's where it's near its composition, the precursor doesn't go on depositing with its residues, and no one foreign solid stays favoured, with over one atom a nm² of its foreign elements on the face, through all the doses (in unlimited growth, the precursor's) of the last cycle, or of most of the last ones where they swing. One usually is after some dose, so a real film may be impure. Growth doesn't count as self-limited where a longer dose of the precursor, or of a co-reactant with Al or Zn, was found to raise the deposit steeply, to several layers. All four functionals put every checked deposition from a halide, a carbonyl or RuO4 too far uphill, by about half of its enthalpy's mean size, so a lack of growth, or etching, may be false even where they agree. This model missed our pass mark against published processes (70% of each outcome right, and temperatures within 50 K, better than guessing their median and 75% in order). So did an earlier version, whose cases guided its changes. It ran at its own doses, on flat faces, and is fitted to no case, but wasn't built blind to any. Growth counted, self-limited or not, at any temperature that the paper tried, unless one foreign solid stayed favoured. The figures are rev-vdW-DF2's. Its new cases are too few for a pass. Of 6 processes that grew the metal, it grew it in 3, but all of those are just old cases with one more dose. In 6 that grew an oxide or a nitride, it grew no metal, but nothing else either. For 7 precursors, its temperatures of decomposition were a mean 219 K from the published ones (42% of the absolute temperature; +162 K with its sign), or 120 K (23%; +40 K) if their carbon can become graphite, against 85 K for guessing their median. Many of the published ones are only upper bounds, and one is disputed. On the old cases, which are no test of the changes, it grew the metal in 19 of the 24 that did (RPBE in 4, and rev-vdW-DF2 in 2 if every adsorbate crowds every other), and wrongly in 3 of the 11 that didn't. It was off by 78 K (16%; +58 K) in 18 lowest reported temperatures of growth, against 47 K for guessing, and by 267 K (50%; +255 K) in 8 of decomposition, or 126 K (24%; +37 K) with graphite, against 86 K. Temperatures outside 50 to 650 °C count as those ends, and without graphite 9 of the 15 precursors didn't decompose below 650 °C. Most of the processes that grew the metal burn the ligands of Ru, Rh or Ir, and none confirms the model's growth from a chloride, or of a silicide or an aluminide. The model also missed our pass mark on published processes for Co, Cu, Ni, Pt, W and four nitrides, with no silicide or aluminide among them. They were listed beforehand, but the model was then changed after runs on closely related cycles, and a few weren't calculated. In rev-vdW-DF2 it grew the metal in 13 of 15 that did (7 if every adsorbate crowds every other, and 4 in RPBE), though two of those were only a Cu precursor's own decomposition. The count stayed at 13 until more of nitrogen's steps were added, which made it 14, but that came after these results had been seen, so the gain is no test. It grew the metal in just 2 of 12 more that had been set aside as poorer tests. It grew a conducting nitride in 2 of 10 that did, and only from 450 °C. Of 28 that gave an oxide, another nitride or nothing, it wrongly grew the conductor in 11 (4 with that crowding), and nothing in 14. With O₂ or O₃ as the only co-reactant, all 12 processes of Co, Cu, Ni and W really gave oxides, but it gave the metal in 7. It was off by a mean 122 K (23% of the absolute temperature; +89 K with its sign) in 11 lowest reported temperatures of growth, most of all on the nitrides, against 79 K for guessing their median. In 11 temperatures of decomposition, many only bounds and none on Cu or Ni, it was off by 264 K (51%; +264 K), or 135 K (26%; +84 K) with graphite, against 66 K. Those figures count as 650 °C the 2 that didn't grow below that, and the 7 that didn't decompose (1 with graphite)."], "members": [{"member": "C49-TiSi₂(021)", "note": "Any metal from the precursor by itself grows at this compound face's rates, though it would soon cover the face, so such growth may be false. The precursor's carbon has no sink in the model's main runs, so any that stays shuts the face, and limits the growth by assumption. A lack of deposition by the precursor alone, or a window's upper end, is therefore no sign that it's stable. In the other limit, if its carbon can also become graphite with no barrier, which may be too easy, the precursor alone first goes on depositing at 200 °C in rev-vdW-DF2. Only bare C atoms and chains become graphite, so any other fragments can jam the face, and delay that by over 100 K. ", "rev-vdW-DF2": 0.0, "r²SCAN+rVV10": 0.0, "optB88-vdW": 0.0, "RPBE": 0.0}, {"member": "C54-TiSi₂(111)", "note": "The precursor's carbon has no sink in the model's main runs, so any that stays shuts the face, and limits the growth by assumption. A lack of deposition by the precursor alone, or a window's upper end, is therefore no sign that it's stable. In the other limit, if its carbon can also become graphite with no barrier, which may be too easy, the precursor alone first goes on depositing at 650 °C in rev-vdW-DF2. Only bare C atoms and chains become graphite, so any other fragments can jam the face, and delay that by over 100 K. Near or below the simulated amounts of O* and Si*, DFT's layers rebuild the face or react, so their saturation is unsure, and a real face may go on reacting.", "rev-vdW-DF2": 0.0, "r²SCAN+rVV10": 0.0, "optB88-vdW": 0.0, "RPBE": 0.0}, {"member": "C54-TiSi₂(131)", "note": "Any metal from the precursor by itself grows at this compound face's rates, though it would soon cover the face, so such growth may be false. The precursor's carbon has no sink in the model's main runs, so any that stays shuts the face, and limits the growth by assumption. A lack of deposition by the precursor alone, or a window's upper end, is therefore no sign that it's stable. In the other limit, if its carbon can also become graphite with no barrier, which may be too easy, the precursor alone first goes on depositing at 300 °C in rev-vdW-DF2. Only bare C atoms and chains become graphite, so any other fragments can jam the face, and delay that by over 100 K. Near or below the simulated amounts of Si*, DFT's layers rebuild the face or react, so their saturation is unsure, and a real face may go on reacting.", "rev-vdW-DF2": 0.0, "r²SCAN+rVV10": 0.0, "optB88-vdW": 0.0, "RPBE": 0.0}, {"member": "Ti₅Si₃(0001)", "note": "The precursor's carbon has no sink in the model's main runs, so any that stays shuts the face, and limits the growth by assumption. A lack of deposition by the precursor alone, or a window's upper end, is therefore no sign that it's stable. In the other limit, if its carbon can also become graphite with no barrier, which may be too easy, the precursor alone still stops up to 650 °C in rev-vdW-DF2. Other residues, or fragments that don't reach bare C, can still shut the face, so that is no sign of stability either. At 175 and 250 to 275 °C in RPBE the cycles don't settle, but swing, and their mean is given. Such swings need the model's uniform layer, and may not be real. In rev-vdW-DF2 at 275 to 400 °C a dose converts or removes nearly all of the main solid in the one layer within reach, so with a deeper reach it might go on.", "rev-vdW-DF2": 0.0, "r²SCAN+rVV10": 0.0, "optB88-vdW": 0.0, "RPBE": 0.0}], "agreement": {"margin": 25.0, "all methods but RPBE": {"on_each_member's_sign": {"agree": 0, "disagree": 0, "too_close_to_tell": 4}, "on_each_pair's_order": {"agree": 0, "disagree": 0, "too_close_to_tell": 6}}, "all methods": {"on_each_member's_sign": {"agree": 0, "disagree": 0, "too_close_to_tell": 4}, "on_each_pair's_order": {"agree": 0, "disagree": 0, "too_close_to_tell": 6}}, "r²SCAN+rVV10 against rev-vdW-DF2": {"on_each_member's_sign": {"agree": 0, "disagree": 0, "too_close_to_tell": 4}, "on_each_pair's_order": {"agree": 0, "disagree": 0, "too_close_to_tell": 6}, "mean_difference": 0.0, "mean_absolute_difference_as_percent_of_the_mean_size": null, "mean_absolute_difference_in_changes_between_members_as_percent_of_their_mean_size": null}, "optB88-vdW against rev-vdW-DF2": {"on_each_member's_sign": {"agree": 0, "disagree": 0, "too_close_to_tell": 4}, "on_each_pair's_order": {"agree": 0, "disagree": 0, "too_close_to_tell": 6}, "mean_difference": 0.0, "mean_absolute_difference_as_percent_of_the_mean_size": null, "mean_absolute_difference_in_changes_between_members_as_percent_of_their_mean_size": null}, "RPBE against rev-vdW-DF2": {"on_each_member's_sign": {"agree": 0, "disagree": 0, "too_close_to_tell": 4}, "on_each_pair's_order": {"agree": 0, "disagree": 0, "too_close_to_tell": 6}, "mean_difference": 0.0, "mean_absolute_difference_as_percent_of_the_mean_size": null, "mean_absolute_difference_in_changes_between_members_as_percent_of_their_mean_size": null}}}]}